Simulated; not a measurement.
{"material": "F-43m ScNiBi(110) on Fm-3m KI(110)", "family": "junctions of semiconductors and insulators", "design": {"substrate": "KI", "film": "ScNiBi", "fit": 1}, "method": "One abrupt interface between two stoichiometric slabs in vacuum, at 0 K, with the film strained to the substrate. Indices are on the axes of each space group's standard setting. Each crystal was relaxed beforehand in r²SCAN+rVV10 in VASP. The learned potential PET-MAD ranked its faces and endings, and with D3 chose the arrangement, and but for magnetic metals and some other magnets set the film's thinning and inner displacements and each slab's far face, which DFT holds as they are. r²SCAN+rVV10 in our DFT code (PAW, 480 eV, dipole correction) relaxed up to 6 Å on each side of the interface, and the same atoms of each slab alone, for up to three pairs of endings. The values are those of the pair with the highest work of separation less the cost of its two cuts, which is the potential's less what the bare slabs gain in DFT. Band edges are those of the unstrained bulk crystals in HSE06, plus any spin–orbit shift from r²SCAN in VASP, lined up by the atoms' potentials in each slab's middle, and followed to the interface along any field there.", "check_against_measurements": {"summary": "The valence offsets were compared with published measurements on 103 pairs, whatever face was measured, and the conduction offsets on 40, many of them derived from measured gaps. They were 0.91 and 0.93 eV off (root mean square). Half of the valence offsets were within 0.38 eV, but 19 missed by over 1 eV, and the worst by 3.9 eV. Sorted afterwards, those with a face that is said to be made neutral by a partly filled plane, or with a warning of a field, did no better than predicting no change, and those with a gap of over 6 eV were about 1.2 eV off. The work and the dipole are unchecked. About a fifth of the library was added after this comparison: most of its magnets, ordered alloys and semimetals, every crystal of over 24 atoms, and those with Pr, Nd or a noble gas.", "properties": {"valence offset": {"bar": "missed, with a mean error in a change of 0.92 eV, against a bar of 0.35 and 1.76 for predicting no change", "least_change_taken_as_resolved": "0.95 eV"}, "conduction offset": {"bar": "missed, with a mean error in a change of 0.70 eV, against a bar of 0.35 and 1.42 for predicting no change", "least_change_taken_as_resolved": "0.95 eV"}}}, "known_limit": "Our DFT code often warns that a k-mesh, which is shifted off Γ, lacks the crystal's symmetry. For 107 bulk crystals with that warning, the HSE06 gaps were within 0.1 eV of VASP's. Its effect on the slabs is untested.", "warnings": ["Spin–orbit coupling may close or invert ScNiBi's gap, which these edges don't allow for, so they may be out by a few tenths of an eV.", "Nothing tests how far the two crystals would react in time, or whether this interface could be grown. Other faces, endings or oxygen contents can give very different values."], "caution": "Some of these results are doubtful; see the notes after them.", "substrate": {"formula": "KI", "space_group": "Fm-3m", "lattice_lengths_A": [7.013, 7.013, 7.013], "face": "(110)", "cells_in_the_ending": 1, "outer_planes_before_relaxing": "KI, KI at 2.5 Å", "on_the_relaxed_bare_face": "each element's outermost atom lies at a depth of 0.0 Å for I and 0.1 Å for K", "hse06_gap_eV": 4.71, "r2scan_rvv10_gap_without_spin_orbit_coupling_eV": 4.57, "spin_orbit_coupling_included": true, "bare_ionisation_energy_eV": 5.95, "bare_electron_affinity_eV": 1.24}, "film": {"formula": "ScNiBi", "space_group": "F-43m", "lattice_lengths_A": [6.195, 6.195, 6.195], "face": "(110)", "cells_in_the_ending": 1, "outer_planes_before_relaxing": "ScNiBi, ScNiBi at 2.2 Å", "on_the_relaxed_bare_face": "each element's outermost atom lies at a depth of 0.0 Å for Bi, 0.4 Å for Sc and 0.4 Å for Ni", "note": "The lattice lengths are the unstrained crystal's, and the bare levels the strained film's.", "hse06_gap_eV": 0.2, "r2scan_rvv10_gap_without_spin_orbit_coupling_eV": 0.26, "spin_orbit_coupling_included": true, "bare_ionisation_energy_eV": 3.81, "bare_electron_affinity_eV": 3.61}, "fit": "4 cells of ScNiBi(110) on 3 of KI(110), with [1-10] along [1-1-2], in 104.3 Å² and 180 atoms; the film is strained by −2.0% and −2.0% in the plane and +1.6% along its normal", "values": {"valence_offset_eV": 3.84, "conduction_offset_eV": -0.67, "work_of_separation_J_per_m2": 0.43, "shortest_distance_across_A": 2.68, "interface_dipole_eV": 1.7, "alignment": "straddling (type I), with the lower conduction edge in ScNiBi and the higher valence edge in ScNiBi"}, "standard_errors": {}, "definitions": {"valence_offset_eV": "The film's valence edge less the substrate's.", "conduction_offset_eV": "The film's conduction edge less the substrate's.", "work_of_separation_J_per_m2": "The energy to part the interface into two relaxed slabs, with the film still strained.", "shortest_distance_across_A": "The shortest distance between an atom of the substrate and one of the film.", "interface_dipole_eV": "How far joining raises the film's levels against the substrate's, from where a common vacuum level puts them."}, "search": ["the learned potential PET-MAD, with D3's dispersion, relaxed 32 placings, and has a work of separation of 0.47 J/m² for this one", "KI ends, before relaxing and in one cell of its face, in KI, KI at 2.5 Å", "ScNiBi ends, before relaxing and in one cell of its face, in ScNiBi, ScNiBi at 2.2 Å"], "other_endings": [], "bonding": "shortest distance across 2.68 Å (Ni–I, the film's atom first); contacts within 1.17 times their covalent radii and 0.7 Å of both atoms' shortest: Ni–I 1.9 per nm² at 2.68–2.72 Å, Sc–I 3.8 per nm² at 3.09–3.21 Å, Ni–K 1.0 per nm² at 3.25 Å, Bi–K 3.8 per nm² at 3.30–4.03 Å, Sc–K 1.0 per nm² at 3.61 Å", "structure": {"cell_A": [[4.959, 7.013, 0.0], [-9.918, 7.013, 0.0], [0.0, 0.0, 56.0]], "symbols": "K I K I K I K I K I K I K I K I K I K I K I K I K I K I K I K I K I K I K I K I K I K I K I K I Sc Ni Bi Sc Ni Bi Sc Ni Bi Sc Ni Bi Sc Ni Bi Sc Ni Bi Sc Ni Bi Sc Ni Bi Sc Ni Bi Sc Ni Bi Sc Ni Bi Sc Ni Bi Sc Ni Bi Sc Ni Bi Sc Ni Bi Sc Ni Bi Sc Ni Bi Sc Ni Bi Sc Ni Bi Sc Ni Bi Sc Ni Bi Sc Ni Bi Sc Ni Bi Sc Ni Bi Sc Ni Bi Sc Ni Bi Sc Ni Bi Sc Ni Bi Sc Ni Bi Sc Ni Bi Sc Ni Bi Sc Ni Bi Sc Ni Bi Sc Ni Bi Sc Ni Bi Sc Ni Bi Sc Ni Bi Sc Ni Bi Sc Ni Bi Sc Ni Bi Sc Ni Bi Sc Ni Bi Sc Ni Bi Sc Ni Bi", "substrate_atoms": 48, "positions_from_the_learned_potential_A": [[-2.48, 10.52, 6.62], [-2.48, 7.01, 6.5], [-4.96, 7.01, 8.92], [-4.96, 10.52, 8.97], [-2.48, 10.52, 11.44], [-2.48, 7.01, 11.44], [-4.96, 7.01, 13.92], [-4.96, 10.52, 13.92], [-2.48, 10.52, 16.4], [-2.48, 7.01, 16.4], [-4.96, 7.01, 18.88], [-4.96, 10.52, 18.88], [-2.54, 10.54, 21.28], [-2.48, 7.01, 21.41], [-4.74, 6.55, 24.03], [-3.87, 11.07, 24.94], [-7.44, 10.52, 6.62], [-7.43, 7.01, 6.5], [-9.91, 7.01, 8.92], [-0.0, 3.51, 8.97], [-7.44, 10.52, 11.44], [-7.44, 7.01, 11.44], [-9.92, 7.01, 13.92], [0.0, 3.51, 13.92], [-7.44, 10.52, 16.4], [-7.44, 7.01, 16.4], [-9.92, 7.01, 18.88], [0.0, 3.51, 18.88], [-7.42, 10.52, 21.24], [-7.44, 7.1, 21.56], [4.78, 7.14, 23.78], [-1.3, 4.02, 24.92], [-2.48, 3.5, 6.62], [2.48, 7.01, 6.5], [0.0, 7.01, 8.92], [-4.96, 3.51, 8.97], [-2.48, 3.51, 11.44], [2.48, 7.01, 11.44], [0.0, 7.01, 13.92], [-4.96, 3.51, 13.92], [-2.48, 3.51, 16.4], [2.48, 7.01, 16.4], [0.0, 7.01, 18.88], [-4.96, 3.51, 18.88], [-2.47, 3.54, 21.22], [2.46, 6.95, 21.37], [0.03, 7.12, 23.92], [-0.02, 10.31, 23.3], [-5.19, 9.4, 49.19], [-2.71, 10.28, 49.11], [-5.2, 4.15, 49.5], [-1.55, 9.46, 47.13], [-1.56, 6.84, 47.09], [-4.03, 11.22, 47.05], [-5.27, 9.46, 44.86], [-2.79, 10.34, 44.85], [-2.77, 7.7, 44.87], [-1.55, 9.46, 42.66], [-1.55, 6.84, 42.66], [-4.01, 11.2, 42.66], [-7.75, 5.96, 40.43], [-2.79, 10.34, 40.43], [-2.77, 7.7, 40.43], [-1.55, 9.46, 38.21], [-4.03, 3.33, 38.21], [-4.01, 11.2, 38.21], [-5.27, 9.46, 35.98], [-2.79, 10.34, 35.98], [-5.25, 4.19, 35.98], [-1.55, 9.46, 33.76], [-1.55, 6.84, 33.76], [-4.01, 11.2, 33.76], [-5.26, 9.47, 31.56], [-2.79, 10.34, 31.56], [-2.77, 7.7, 31.54], [-1.55, 9.47, 29.27], [-1.55, 6.83, 29.33], [-4.03, 11.21, 29.36], [-5.24, 9.41, 27.17], [-2.76, 10.32, 27.23], [-2.72, 7.66, 26.97], [-0.23, 5.9, 49.19], [2.25, 6.78, 49.11], [-0.24, 0.64, 49.5], [3.41, 5.96, 47.13], [-6.52, 10.35, 47.09], [0.93, 7.71, 47.05], [-0.31, 5.95, 44.86], [2.17, 6.83, 44.85], [2.19, 4.19, 44.87], [3.41, 5.96, 42.66], [-6.51, 10.34, 42.66], [0.95, 7.7, 42.66], [-2.79, 2.45, 40.43], [2.17, 6.84, 40.43], [2.19, 4.19, 40.43], [3.41, 5.96, 38.21], [-8.99, 6.84, 38.21], [0.95, 7.7, 38.21], [-0.31, 5.96, 35.98], [2.17, 6.84, 35.98], [-0.29, 0.69, 35.98], [3.41, 5.96, 33.76], [-6.51, 10.34, 33.76], [0.95, 7.7, 33.76], [-0.31, 5.95, 31.56], [2.17, 6.83, 31.57], [2.19, 4.19, 31.54], [3.39, 5.96, 29.28], [-6.51, 10.35, 29.32], [0.93, 7.72, 29.37], [-0.24, 5.9, 27.25], [2.17, 6.82, 27.25], [2.24, 4.18, 26.97], [-7.67, 5.9, 49.19], [-5.19, 6.78, 49.11], [-2.72, 7.66, 49.5], [-4.03, 5.96, 47.13], [-4.04, 3.33, 47.09], [-6.51, 7.71, 47.05], [-7.75, 5.95, 44.86], [-5.27, 6.83, 44.85], [-5.25, 4.19, 44.87], [-4.03, 5.96, 42.66], [-4.03, 3.33, 42.66], [-6.49, 7.7, 42.66], [-5.27, 9.46, 40.43], [-5.27, 6.84, 40.43], [-5.25, 4.19, 40.43], [-4.03, 5.96, 38.21], [-1.55, 6.84, 38.21], [-6.49, 7.7, 38.21], [-7.75, 5.96, 35.98], [-5.27, 6.84, 35.98], [-2.77, 7.7, 35.98], [-4.03, 5.96, 33.76], [-4.03, 3.33, 33.76], [-6.49, 7.7, 33.76], [-7.74, 5.95, 31.56], [-5.26, 6.83, 31.57], [-5.25, 4.19, 31.54], [-4.03, 5.96, 29.29], [-4.03, 3.33, 29.35], [-6.5, 7.72, 29.38], [-7.68, 5.94, 27.2], [-5.24, 6.83, 27.28], [-5.2, 4.18, 27.04], [-2.71, 2.39, 49.19], [-0.23, 3.27, 49.11], [2.24, 4.15, 49.5], [0.93, 2.45, 47.13], [-9.0, 6.84, 47.09], [-1.55, 4.2, 47.05], [-2.79, 2.45, 44.86], [-0.31, 3.33, 44.85], [-0.29, 0.69, 44.87], [0.93, 2.45, 42.66], [-8.99, 6.84, 42.66], [-1.53, 4.19, 42.66], [-0.31, 5.96, 40.43], [-0.31, 3.33, 40.43], [-0.29, 0.69, 40.43], [0.93, 2.45, 38.21], [-6.51, 10.34, 38.21], [-1.53, 4.19, 38.21], [-2.79, 2.45, 35.98], [-0.31, 3.33, 35.98], [2.19, 4.19, 35.98], [0.93, 2.45, 33.76], [-8.99, 6.84, 33.76], [-1.53, 4.19, 33.76], [-2.78, 2.45, 31.57], [-0.3, 3.32, 31.57], [-0.29, 0.68, 31.54], [0.94, 2.46, 29.28], [-8.98, 6.83, 29.36], [-1.55, 4.18, 29.37], [-2.77, 2.4, 27.15], [-0.27, 3.3, 27.24], [-0.26, 0.64, 27.08]], "relaxed_positions_A": [[-2.48, 10.52, 6.62], [-2.48, 7.01, 6.5], [-4.96, 7.01, 8.92], [-4.96, 10.52, 8.97], [-2.48, 10.52, 11.44], [-2.48, 7.01, 11.44], [-4.96, 7.01, 13.92], [-4.96, 10.52, 13.92], [-2.48, 10.52, 16.4], [-2.48, 7.01, 16.4], [-4.96, 7.01, 18.88], [-4.96, 10.52, 18.88], [-2.62, 10.55, 21.36], [-2.49, 7.02, 21.34], [-4.63, 6.52, 24.09], [-3.9, 11.03, 24.88], [-7.44, 10.52, 6.62], [-7.43, 7.01, 6.5], [-9.91, 7.01, 8.92], [-0.0, 3.51, 8.97], [-7.44, 10.52, 11.44], [-7.44, 7.01, 11.44], [-9.92, 7.01, 13.92], [0.0, 3.51, 13.92], [-7.44, 10.52, 16.4], [-7.44, 7.01, 16.4], [-9.92, 7.01, 18.88], [0.0, 3.51, 18.88], [-7.41, 10.52, 21.43], [-7.44, 7.11, 21.47], [4.84, 7.18, 23.81], [-1.26, 3.99, 24.86], [-2.48, 3.5, 6.62], [2.48, 7.01, 6.5], [0.0, 7.01, 8.92], [-4.96, 3.51, 8.97], [-2.48, 3.51, 11.44], [2.48, 7.01, 11.44], [0.0, 7.01, 13.92], [-4.96, 3.51, 13.92], [-2.48, 3.51, 16.4], [2.48, 7.01, 16.4], [0.0, 7.01, 18.88], [-4.96, 3.51, 18.88], [-2.41, 3.54, 21.28], [2.48, 6.93, 21.36], [-0.06, 7.19, 23.92], [-0.02, 10.34, 23.21], [-5.2, 9.41, 49.2], [-2.72, 10.29, 49.12], [-5.21, 4.16, 49.5], [-1.56, 9.47, 47.14], [-1.57, 6.84, 47.1], [-4.04, 11.22, 47.06], [-5.28, 9.47, 44.87], [-2.8, 10.34, 44.86], [-2.78, 7.7, 44.88], [-1.56, 9.47, 42.67], [-1.56, 6.84, 42.66], [-4.02, 11.21, 42.67], [-7.76, 5.96, 40.44], [-2.8, 10.35, 40.44], [-2.78, 7.7, 40.44], [-1.56, 9.47, 38.22], [-4.04, 3.33, 38.21], [-4.02, 11.21, 38.22], [-5.28, 9.47, 35.99], [-2.8, 10.35, 35.99], [-5.26, 4.2, 35.99], [-1.56, 9.47, 33.77], [-1.56, 6.84, 33.76], [-4.02, 11.21, 33.77], [-5.27, 9.46, 31.55], [-2.8, 10.34, 31.56], [-2.78, 7.7, 31.54], [-1.57, 9.47, 29.28], [-1.54, 6.81, 29.34], [-4.03, 11.21, 29.37], [-5.19, 9.43, 27.18], [-2.76, 10.32, 27.24], [-2.66, 7.65, 26.95], [-0.24, 5.9, 49.2], [2.24, 6.78, 49.12], [-0.25, 0.65, 49.5], [3.4, 5.96, 47.14], [-6.53, 10.35, 47.1], [0.92, 7.72, 47.06], [-0.32, 5.96, 44.87], [2.16, 6.84, 44.86], [2.17, 4.2, 44.88], [3.4, 5.96, 42.67], [-6.52, 10.35, 42.66], [0.94, 7.7, 42.67], [-2.8, 2.46, 40.44], [2.16, 6.84, 40.44], [2.17, 4.2, 40.44], [3.4, 5.96, 38.22], [-9.0, 6.84, 38.21], [0.94, 7.7, 38.22], [-0.32, 5.96, 35.99], [2.16, 6.84, 35.99], [-0.3, 0.69, 35.99], [3.4, 5.96, 33.77], [-6.52, 10.35, 33.76], [0.94, 7.7, 33.77], [-0.31, 5.95, 31.55], [2.16, 6.84, 31.56], [2.18, 4.19, 31.54], [3.39, 5.95, 29.29], [-6.49, 10.34, 29.32], [0.92, 7.72, 29.34], [-0.24, 5.85, 27.26], [2.19, 6.8, 27.23], [2.25, 4.13, 26.93], [-7.68, 5.9, 49.2], [-5.2, 6.78, 49.12], [-2.73, 7.66, 49.5], [-4.04, 5.96, 47.14], [-4.05, 3.34, 47.1], [-6.52, 7.72, 47.06], [-7.76, 5.96, 44.87], [-5.28, 6.84, 44.86], [-5.26, 4.2, 44.88], [-4.04, 5.96, 42.67], [-4.04, 3.33, 42.66], [-6.5, 7.7, 42.67], [-5.28, 9.47, 40.44], [-5.28, 6.84, 40.44], [-5.26, 4.2, 40.44], [-4.04, 5.96, 38.22], [-1.56, 6.84, 38.21], [-6.5, 7.7, 38.22], [-7.76, 5.96, 35.99], [-5.28, 6.84, 35.99], [-2.78, 7.7, 35.99], [-4.04, 5.96, 33.77], [-4.04, 3.33, 33.76], [-6.5, 7.7, 33.77], [-7.74, 5.95, 31.56], [-5.27, 6.84, 31.56], [-5.26, 4.19, 31.54], [-4.03, 5.96, 29.3], [-4.02, 3.32, 29.35], [-6.52, 7.72, 29.35], [-7.67, 5.88, 27.2], [-5.22, 6.81, 27.27], [-5.18, 4.14, 27.0], [-2.72, 2.4, 49.2], [-0.24, 3.28, 49.12], [2.23, 4.16, 49.5], [0.92, 2.45, 47.14], [-9.01, 6.84, 47.1], [-1.56, 4.21, 47.06], [-2.8, 2.45, 44.87], [-0.32, 3.33, 44.86], [-0.3, 0.69, 44.88], [0.92, 2.46, 42.67], [-9.0, 6.84, 42.66], [-1.54, 4.2, 42.67], [-0.32, 5.96, 40.44], [-0.32, 3.33, 40.44], [-0.3, 0.69, 40.44], [0.92, 2.46, 38.22], [-6.52, 10.35, 38.21], [-1.54, 4.2, 38.22], [-2.8, 2.46, 35.99], [-0.32, 3.33, 35.99], [2.17, 4.2, 35.99], [0.92, 2.46, 33.77], [-9.0, 6.84, 33.76], [-1.54, 4.2, 33.77], [-2.79, 2.44, 31.57], [-0.31, 3.33, 31.57], [-0.3, 0.68, 31.54], [0.93, 2.47, 29.3], [-8.97, 6.81, 29.36], [-1.56, 4.18, 29.38], [-2.73, 2.41, 27.17], [-0.29, 3.3, 27.26], [-0.22, 0.64, 27.07]], "largest_force_eV_per_A": 0.036}, "notes_on_the_results": {"warnings": ["The joined cell has rearranged, moving an atom of I in KI by 1.7 Å, and another search could end elsewhere.", "The crystals have begun to react or mix, and the values include that. These atoms have lost at least half of their shortest bonds to their own crystal, and are bonded to the other: 1 I of KI (from K to Ni)."]}, "run_times": ["structure search with the learned potential PET-MAD and D3 (180 atoms): 350 s on 16 vCPUs (AMD EPYC).", "r²SCAN+rVV10 potentials and edges of a bulk crystal in our DFT code, 2 runs (2 to 3 atoms): 4 to 10 s each on 16 vCPUs (AMD EPYC).", "HSE06 band edges of a bulk crystal in our DFT code, 2 runs (2 to 3 atoms): 7 s each on 16 vCPUs (AMD EPYC).", "r²SCAN+rVV10 relaxation of a slab in our DFT code, 3 runs (48 to 180 atoms): 21 to 1,051 s each on 16 vCPUs (AMD EPYC).", "r²SCAN+rVV10 single point of a slab in our DFT code (180 atoms): 616 s on 60 vCPUs (AMD EPYC).", "r²SCAN+rVV10 single point of a slab in our DFT code, 2 runs (48 to 132 atoms): 27 to 158 s each on 16 vCPUs (AMD EPYC)."]}